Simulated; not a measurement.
{"material": "R-3m KPrS₂(0001) on P6₃mc ZnS(10-10) [4H polytype]", "family": "junctions of semiconductors and insulators", "design": {"substrate": "ZnS P6_3mc", "film": "KPrS2", "fit": 1}, "method": "One abrupt interface between two stoichiometric slabs in vacuum, at 0 K, with the film strained to the substrate. Indices are on the axes of each space group's standard setting. Each crystal was relaxed beforehand in r²SCAN+rVV10 in VASP. The learned potential PET-MAD ranked its faces and endings, and with D3 chose the arrangement, and but for magnetic metals and some other magnets set the film's thinning and inner displacements and each slab's far face, which DFT holds as they are. r²SCAN+rVV10 in our DFT code (PAW, 480 eV, dipole correction) relaxed up to 6 Å on each side of the interface, and the same atoms of each slab alone, for up to three pairs of endings. The values are those of the pair with the highest work of separation less the cost of its two cuts, which is the potential's less what the bare slabs gain in DFT. Band edges are those of the unstrained bulk crystals in HSE06, plus any spin–orbit shift from r²SCAN in VASP, lined up by the atoms' potentials in each slab's middle, and followed to the interface along any field there.", "check_against_measurements": {"summary": "The valence offsets were compared with published measurements on 103 pairs, whatever face was measured, and the conduction offsets on 40, many of them derived from measured gaps. They were 0.91 and 0.93 eV off (root mean square). Half of the valence offsets were within 0.38 eV, but 19 missed by over 1 eV, and the worst by 3.9 eV. Sorted afterwards, those with a face that is said to be made neutral by a partly filled plane, or with a warning of a field, did no better than predicting no change, and those with a gap of over 6 eV were about 1.2 eV off. The work and the dipole are unchecked. About a fifth of the library was added after this comparison: most of its magnets, ordered alloys and semimetals, every crystal of over 24 atoms, and those with Pr, Nd or a noble gas.", "properties": {"valence offset": {"bar": "missed, with a mean error in a change of 0.92 eV, against a bar of 0.35 and 1.76 for predicting no change", "least_change_taken_as_resolved": "0.95 eV"}, "conduction offset": {"bar": "missed, with a mean error in a change of 0.70 eV, against a bar of 0.35 and 1.42 for predicting no change", "least_change_taken_as_resolved": "0.95 eV"}}}, "warnings": ["The 4f electrons of Pr are held in the core, as for a trivalent atom, by pslibrary's PAW files with an added f projector that was set by agreement with VASP.", "In real KPrS₂, 4f levels can lie inside this gap, which may then be narrower, and neither code has them.", "Nothing tests how far the two crystals would react in time, or whether this interface could be grown. Other faces, endings or oxygen contents can give very different values."], "caution": "Some of these results are doubtful; see the notes after them.", "substrate": {"formula": "ZnS", "space_group": "P6_3mc", "lattice_lengths_A": [3.796, 3.796, 12.425], "face": "(10-10)", "cells_in_the_ending": 1, "outer_planes_before_relaxing": "ZnS, Zn₂S₂ at 1.1 Å, ZnS at 2.2 Å", "on_the_relaxed_bare_face": "each element's outermost atom lies at a depth of 0.0 Å for S and 0.7 Å for Zn", "hse06_gap_eV": 3.44, "r2scan_rvv10_gap_without_spin_orbit_coupling_eV": 2.73, "spin_orbit_coupling_included": true, "bare_ionisation_energy_eV": 6.83, "bare_electron_affinity_eV": 3.39}, "film": {"formula": "KPrS2", "space_group": "R-3m", "lattice_lengths_A": [4.207, 4.207, 21.896], "face": "(0001)", "cells_in_the_ending": 2, "outer_planes_before_relaxing": "K, S₂ at 2.1 Å", "on_the_relaxed_bare_face": "each element's outermost atom lies at a depth of 0.0 Å for K, 1.7 Å for S and 3.2 Å for Pr", "note": "The lattice lengths are the unstrained crystal's, and the bare levels the strained film's.", "hse06_gap_eV": 3.08, "r2scan_rvv10_gap_without_spin_orbit_coupling_eV": 2.54, "spin_orbit_coupling_included": true, "bare_ionisation_energy_eV": 2.99, "bare_electron_affinity_eV": -0.08}, "fit": "6 cells of KPrS₂(0001) on 2 of ZnS(10-10), with [10-10] along [1-210], in 94.3 Å² and 168 atoms; the film is strained by +4.2% and −1.6% in the plane and −1.0% along its normal", "values": {"valence_offset_eV": 3.01, "conduction_offset_eV": 2.64, "work_of_separation_J_per_m2": 0.17, "shortest_distance_across_A": 3.21, "interface_dipole_eV": -0.83, "alignment": "staggered (type II), with the lower conduction edge in ZnS and the higher valence edge in KPrS₂"}, "standard_errors": {"valence_offset_eV": 0.2, "conduction_offset_eV": 0.2, "interface_dipole_eV": 0.2}, "definitions": {"valence_offset_eV": "The film's valence edge less the substrate's.", "conduction_offset_eV": "The film's conduction edge less the substrate's.", "work_of_separation_J_per_m2": "The energy to part the interface into two relaxed slabs, with the film still strained.", "shortest_distance_across_A": "The shortest distance between an atom of the substrate and one of the film.", "interface_dipole_eV": "How far joining raises the film's levels against the substrate's, from where a common vacuum level puts them.", "standard_errors": "Rough allowances for tied endings, a field in a slab, charge in r²SCAN's bands or a semimetal's gap on the k-mesh. They aren't statistical, and leave out the method's own error."}, "search": ["the learned potential PET-MAD, with D3's dispersion, relaxed 32 placings, and has a work of separation of 0.37 J/m² for this one", "ZnS ends, before relaxing and in one cell of its face, in ZnS, Zn₂S₂ at 1.1 Å, ZnS at 2.2 Å", "KPrS₂(0001) is made neutral by a partly filled outer plane, and ends, before relaxing and in 2 cells of its face, in K, S₂ at 2.1 Å", "this ZnS is the 4H polytype, with four planes of anions to a repeat", "the potential has no spin, and was given La in place of Pr"], "other_endings": [], "bonding": "shortest distance across 3.21 Å (K–S, the film's atom first); contacts within 1.17 times their covalent radii and 0.7 Å of both atoms' shortest: K–S 3.2 per nm² at 3.21–3.38 Å, K–Zn 2.1 per nm² at 3.76–3.77 Å", "structure": {"cell_A": [[7.592, 0.0, 0.0], [0.0, 12.425, 0.0], [0.0, 0.0, 56.0]], "symbols": "Zn S Zn Zn S S Zn S Zn S Zn Zn S S Zn S Zn S Zn Zn S S Zn S Zn S Zn Zn S S Zn S Zn S Zn Zn S S Zn S Zn S Zn Zn S S Zn S Zn S Zn Zn S S Zn S Zn S Zn Zn S S Zn S Zn S Zn Zn S S Zn S Zn S Zn Zn S S Zn S Zn S Zn Zn S S Zn S Zn S Zn Zn S S Zn S K S S Pr Pr S S K K S S Pr Pr S S K K S S Pr Pr S S K K S S Pr Pr S S K K S S Pr Pr S S K K S S Pr Pr S S K K S S Pr Pr S S K K S S Pr Pr S S K K S S Pr Pr S S K", "substrate_atoms": 96, "positions_from_the_learned_potential_A": [[7.59, 2.66, 7.53], [7.59, 0.62, 6.85], [1.89, 12.23, 7.91], [1.89, 6.01, 8.66], [1.9, 9.95, 7.98], [1.9, 3.84, 8.08], [3.79, 9.54, 9.13], [3.79, 7.03, 9.24], [1.9, 2.98, 10.36], [1.9, 0.69, 10.23], [7.59, 12.41, 11.38], [0.0, 6.2, 11.45], [7.59, 10.08, 11.41], [7.59, 3.87, 11.37], [1.9, 9.32, 12.49], [1.9, 6.99, 12.49], [0.0, 3.11, 13.58], [0.0, 0.78, 13.58], [1.9, 12.42, 14.68], [1.9, 6.21, 14.68], [1.9, 10.1, 14.68], [1.9, 3.89, 14.68], [3.8, 9.32, 15.77], [3.8, 6.99, 15.77], [1.9, 3.11, 16.87], [1.9, 0.78, 16.87], [0.0, 12.42, 17.97], [0.0, 6.21, 17.97], [0.0, 10.1, 17.97], [0.0, 3.89, 17.97], [1.9, 9.32, 19.06], [1.9, 6.99, 19.06], [0.0, 3.11, 20.16], [0.0, 0.78, 20.16], [1.9, 12.4, 21.17], [1.89, 6.18, 21.23], [1.9, 10.08, 21.3], [1.9, 3.86, 21.27], [3.79, 9.21, 22.29], [3.8, 6.92, 22.38], [1.88, 3.3, 23.52], [1.9, 0.82, 23.4], [0.0, 12.23, 23.98], [7.59, 5.99, 24.64], [7.59, 10.06, 24.59], [0.0, 3.71, 24.73], [1.87, 8.85, 25.07], [1.91, 6.79, 25.73], [3.8, 2.66, 7.53], [3.79, 0.62, 6.85], [5.69, 12.23, 7.91], [5.69, 6.01, 8.66], [5.69, 9.95, 7.98], [5.69, 3.84, 8.08], [7.59, 9.54, 9.13], [7.59, 7.03, 9.24], [5.69, 2.98, 10.36], [5.69, 0.69, 10.23], [3.79, 12.41, 11.38], [3.8, 6.2, 11.45], [3.8, 10.08, 11.41], [3.8, 3.87, 11.37], [5.69, 9.32, 12.49], [5.69, 6.99, 12.49], [3.8, 3.11, 13.58], [3.8, 0.78, 13.58], [5.69, 12.42, 14.68], [5.69, 6.21, 14.68], [5.69, 10.1, 14.68], [5.69, 3.89, 14.68], [7.59, 9.32, 15.77], [7.59, 6.99, 15.77], [5.69, 3.11, 16.87], [5.69, 0.78, 16.87], [3.8, 12.42, 17.97], [3.8, 6.21, 17.97], [3.8, 10.1, 17.97], [3.8, 3.89, 17.97], [5.69, 9.32, 19.06], [5.69, 6.99, 19.06], [3.8, 3.11, 20.16], [3.8, 0.78, 20.16], [5.7, 12.4, 21.17], [5.71, 6.19, 21.23], [5.69, 10.08, 21.3], [5.69, 3.86, 21.27], [7.59, 9.2, 22.29], [0.0, 6.91, 22.41], [5.72, 3.3, 23.52], [5.7, 0.82, 23.39], [3.8, 12.18, 23.88], [3.8, 6.03, 24.57], [3.79, 10.06, 24.66], [3.8, 3.74, 24.68], [5.72, 8.87, 25.09], [5.69, 6.8, 25.74], [4.16, 7.78, 49.15], [2.85, 5.71, 47.41], [6.56, 7.79, 47.33], [1.48, 7.78, 45.9], [5.32, 9.85, 45.76], [0.24, 9.86, 44.29], [3.96, 7.79, 44.28], [2.71, 9.86, 42.23], [6.51, 7.79, 42.23], [1.47, 7.79, 40.14], [5.27, 5.71, 40.14], [0.19, 9.86, 38.62], [3.98, 7.78, 38.62], [6.49, 7.79, 37.09], [2.69, 9.86, 37.09], [1.45, 7.79, 35.01], [5.25, 9.86, 35.01], [0.12, 5.71, 33.0], [3.98, 7.8, 33.03], [6.48, 7.78, 31.36], [2.64, 9.86, 31.5], [5.11, 9.85, 29.87], [1.4, 7.79, 30.0], [3.78, 7.7, 28.13], [4.16, 11.92, 49.15], [2.85, 9.86, 47.41], [6.56, 11.93, 47.33], [1.48, 11.93, 45.9], [5.32, 1.57, 45.76], [0.24, 1.57, 44.29], [3.96, 11.93, 44.28], [2.71, 1.57, 42.23], [6.51, 11.93, 42.23], [1.47, 11.93, 40.14], [5.27, 9.86, 40.14], [0.19, 1.57, 38.62], [3.98, 11.93, 38.62], [6.49, 11.93, 37.09], [2.69, 1.57, 37.09], [1.45, 11.93, 35.01], [5.25, 1.57, 35.01], [0.12, 9.87, 32.99], [3.99, 11.93, 33.01], [6.48, 11.93, 31.34], [2.65, 1.58, 31.48], [5.09, 1.58, 29.87], [1.4, 11.93, 29.96], [3.81, 11.92, 28.08], [4.16, 3.64, 49.15], [2.85, 1.57, 47.41], [6.56, 3.64, 47.33], [1.48, 3.64, 45.9], [5.32, 5.71, 45.76], [0.24, 5.72, 44.29], [3.96, 3.65, 44.28], [2.71, 5.71, 42.23], [6.51, 3.64, 42.23], [1.47, 3.64, 40.14], [5.27, 1.57, 40.14], [0.19, 5.71, 38.62], [3.98, 3.64, 38.62], [6.49, 3.64, 37.09], [2.69, 5.72, 37.09], [1.45, 3.64, 35.01], [5.25, 5.71, 35.01], [0.13, 1.56, 32.99], [3.99, 3.63, 33.02], [6.49, 3.64, 31.34], [2.64, 5.71, 31.52], [5.1, 5.7, 29.95], [1.42, 3.65, 29.98], [3.77, 3.74, 27.94]], "relaxed_positions_A": [[7.59, 2.66, 7.53], [7.59, 0.62, 6.85], [1.89, 12.23, 7.91], [1.89, 6.01, 8.66], [1.9, 9.95, 7.98], [1.9, 3.84, 8.08], [3.79, 9.54, 9.13], [3.79, 7.03, 9.24], [1.9, 2.98, 10.36], [1.9, 0.69, 10.23], [7.59, 12.41, 11.38], [0.0, 6.2, 11.45], [7.59, 10.08, 11.41], [7.59, 3.87, 11.37], [1.9, 9.32, 12.49], [1.9, 6.99, 12.49], [0.0, 3.11, 13.58], [0.0, 0.78, 13.58], [1.9, 12.42, 14.68], [1.9, 6.21, 14.68], [1.9, 10.1, 14.68], [1.9, 3.89, 14.68], [3.8, 9.32, 15.77], [3.8, 6.99, 15.77], [1.9, 3.11, 16.87], [1.9, 0.78, 16.87], [0.0, 12.42, 17.97], [0.0, 6.21, 17.97], [0.0, 10.1, 17.97], [0.0, 3.89, 17.97], [1.9, 9.32, 19.06], [1.9, 6.99, 19.06], [0.0, 3.11, 20.16], [0.0, 0.78, 20.16], [1.9, 12.42, 21.21], [1.88, 6.19, 21.27], [1.9, 10.08, 21.28], [1.9, 3.86, 21.24], [3.8, 9.2, 22.3], [3.8, 6.92, 22.38], [1.88, 3.3, 23.52], [1.9, 0.81, 23.43], [0.0, 12.24, 24.08], [7.59, 5.98, 24.75], [7.59, 10.04, 24.57], [-0.0, 3.71, 24.69], [1.86, 8.88, 25.18], [1.91, 6.79, 25.76], [3.8, 2.66, 7.53], [3.79, 0.62, 6.85], [5.69, 12.23, 7.91], [5.69, 6.01, 8.66], [5.69, 9.95, 7.98], [5.69, 3.84, 8.08], [7.59, 9.54, 9.13], [7.59, 7.03, 9.24], [5.69, 2.98, 10.36], [5.69, 0.69, 10.23], [3.79, 12.41, 11.38], [3.8, 6.2, 11.45], [3.8, 10.08, 11.41], [3.8, 3.87, 11.37], [5.69, 9.32, 12.49], [5.69, 6.99, 12.49], [3.8, 3.11, 13.58], [3.8, 0.78, 13.58], [5.69, 12.42, 14.68], [5.69, 6.21, 14.68], [5.69, 10.1, 14.68], [5.69, 3.89, 14.68], [7.59, 9.32, 15.77], [7.59, 6.99, 15.77], [5.69, 3.11, 16.87], [5.69, 0.78, 16.87], [3.8, 12.42, 17.97], [3.8, 6.21, 17.97], [3.8, 10.1, 17.97], [3.8, 3.89, 17.97], [5.69, 9.32, 19.06], [5.69, 6.99, 19.06], [3.8, 3.11, 20.16], [3.8, 0.78, 20.16], [5.7, 12.42, 21.21], [5.71, 6.19, 21.27], [5.69, 10.08, 21.28], [5.69, 3.86, 21.24], [7.59, 9.19, 22.3], [0.0, 6.91, 22.42], [5.71, 3.3, 23.52], [5.69, 0.8, 23.43], [3.79, 12.19, 24.0], [3.8, 6.04, 24.63], [3.79, 10.03, 24.63], [3.8, 3.75, 24.64], [5.72, 8.9, 25.22], [5.68, 6.8, 25.76], [4.16, 7.79, 49.14], [2.85, 5.72, 47.41], [6.56, 7.79, 47.33], [1.48, 7.79, 45.89], [5.33, 9.86, 45.76], [0.24, 9.86, 44.28], [3.97, 7.79, 44.28], [2.72, 9.86, 42.23], [6.51, 7.79, 42.23], [1.48, 7.79, 40.14], [5.27, 5.72, 40.14], [0.19, 9.86, 38.62], [3.98, 7.79, 38.62], [6.49, 7.79, 37.09], [2.69, 9.86, 37.09], [1.45, 7.79, 35.0], [5.25, 9.86, 35.0], [0.12, 5.72, 32.93], [3.98, 7.81, 32.93], [6.49, 7.79, 31.34], [2.62, 9.87, 31.45], [5.12, 9.86, 29.79], [1.38, 7.79, 29.94], [3.78, 7.7, 28.21], [4.16, 11.93, 49.14], [2.85, 9.86, 47.41], [6.56, 11.94, 47.33], [1.48, 11.93, 45.89], [5.33, 1.58, 45.76], [0.24, 1.58, 44.28], [3.97, 11.94, 44.28], [2.72, 1.58, 42.23], [6.51, 11.93, 42.23], [1.48, 11.93, 40.14], [5.27, 9.86, 40.14], [0.19, 1.58, 38.62], [3.98, 11.93, 38.62], [6.49, 11.93, 37.09], [2.69, 1.58, 37.09], [1.45, 11.93, 35.0], [5.25, 1.58, 35.0], [0.12, 9.88, 32.9], [3.99, 11.93, 32.91], [6.48, 11.94, 31.31], [2.64, 1.59, 31.43], [5.11, 1.59, 29.82], [1.4, 11.93, 29.87], [3.8, 11.96, 28.12], [4.16, 3.65, 49.14], [2.85, 1.58, 47.41], [6.56, 3.65, 47.33], [1.48, 3.65, 45.89], [5.33, 5.72, 45.76], [0.24, 5.72, 44.28], [3.97, 3.65, 44.28], [2.72, 5.72, 42.23], [6.51, 3.65, 42.23], [1.48, 3.65, 40.14], [5.27, 1.58, 40.14], [0.19, 5.72, 38.62], [3.98, 3.65, 38.62], [6.49, 3.65, 37.09], [2.69, 5.72, 37.09], [1.45, 3.65, 35.0], [5.25, 5.72, 35.0], [0.13, 1.56, 32.9], [3.99, 3.64, 32.94], [6.5, 3.65, 31.32], [2.63, 5.71, 31.48], [5.11, 5.7, 29.91], [1.41, 3.67, 29.9], [3.81, 3.72, 28.02]], "largest_force_eV_per_A": 0.041}, "notes_on_the_results": {"warnings": ["KPrS₂'s bare levels, and so the dipole, are those of its partly filled plane, and may be far from a real surface's. So may the line-up, where the crystals hardly bond.", "In r²SCAN's narrower gaps the two crystals' bands overlap, so charge that passes between them may make the offsets too small."]}, "run_times": ["structure search with the learned potential PET-MAD and D3 (168 atoms): 173 s on 16 vCPUs (Intel Xeon).", "r²SCAN+rVV10 potentials and edges of a bulk crystal in our DFT code, 2 runs (4 to 8 atoms): 5 to 7 s each on 16 vCPUs (AMD EPYC).", "HSE06 band edges of a bulk crystal in our DFT code (8 atoms): 20 s on 16 vCPUs (Intel Xeon).", "HSE06 band edges of a bulk crystal in our DFT code (4 atoms): 12 s on 16 vCPUs (AMD EPYC).", "r²SCAN+rVV10 relaxation of a slab in our DFT code, 3 runs (72 to 168 atoms): 61 to 984 s each on 16 vCPUs (AMD EPYC, Intel Xeon).", "r²SCAN+rVV10 single point of a slab in our DFT code, 3 runs (72 to 168 atoms): 37 to 540 s each on 16 vCPUs (AMD EPYC)."]}